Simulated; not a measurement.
{"series": "Mg clusters on Mo(110), with half a layer of O in threefold hollows (2×1)", "what_changes": "the number of atoms", "about": "These values are gathered from the members' own records, and the series may have further members that aren't given here. A pair of members is compared in the methods that have both. The methods disagree on it if two put it in opposite orders, each by more than any stated margin, and it's otherwise too close to tell if one is within that margin. Signs are counted likewise. A percentage is null where the mean size is within the margin. Agreement between methods doesn't show that they're right.", "quantities": [{"quantity": "energy per atom over the bulk metal, in eV", "methods_and_checks": ["Slab DFT in our DFT code, on the lowest flat and heaped clusters that a search with learned potentials and DFT found. Each semilocal method relaxed those, and any hybrid's or VASP's values are single points. A positive binding is a gain. One that breaks or much stretches a bond of the slab counts as reacted, and is used only where no other was found, or where most clusters react. A cluster is heaped if an atom sits on top of others, or stands over 1.2 Å above one and clearly further from the slab, so an upright one counts. Any other is called flat, and can be tilted, puckered or even three-dimensional. Either may be a saddle. This method missed our own marks against measurements. In r²SCAN+rVV10, dimers' binding on metals had a median error of 47% (0.09 eV; always guessing the measured median gives 34%), too strong in 6 of 14, with the right sign in 10 of 11 changes over 0.1 eV. Lone atoms' binding, nearly all on metals, had a median error of 26% (0.53 eV; always guessing the measured median gives 15%), too strong in 21 of 26, with the right sign in 48 of 62 changes over 0.1 eV. Whether the flat cluster of six is the lower gave the observed wetting in 50 of 59 pairs, and wrongly said 'wets' in 9 and 'does not wet' in 0, while guessing that metals alone are wetted gets 50. No nitride, silica or passivated face was among these. The search can miss a form's lowest cluster, and the slab, its mesh or a sheet's cell can be too small. A search of twice the effort from another seed, on 25 random pairs whose surface mostly stays intact, ended over 0.1 eV lower for 8 of 129 structures and as much higher for 1 (by at most 1.2 eV, or 11% of that one's binding against free atoms). It found 6 forms that the first hadn't, and missed 3. With a denser mesh (and a metal one layer thicker) or a wider sheet, the binding per atom of 12 clusters of four against free atoms moved by at most 0.09 eV (2%). Heaped less flat moved by at most 0.11 eV (10% of its mean size), but for one case whose new search missed the lowest heap, by 2.0 eV."], "members": [{"member": "2 atoms", "note": "The surface reacts, and a lower structure may well have been missed.", "r²SCAN+rVV10": -0.48, "RPBE": -0.23, "PBEsol": -0.35}, {"member": "3 atoms", "note": "The surface reacts, and a lower structure may well have been missed.", "r²SCAN+rVV10": -0.72, "RPBE": -0.36, "PBEsol": -0.45}], "agreement": {"margin": 0.04, "all methods": {"on_each_member's_sign": {"agree": 2, "disagree": 0}, "on_each_pair's_order": {"agree": 1, "disagree": 0}}, "RPBE against r²SCAN+rVV10": {"on_each_member's_sign": {"agree": 2, "disagree": 0}, "on_each_pair's_order": {"agree": 1, "disagree": 0}, "mean_difference": 0.305, "mean_absolute_difference_as_percent_of_the_mean_size": 50.8, "mean_absolute_difference_in_changes_between_members_as_percent_of_their_mean_size": 45.8}, "PBEsol against r²SCAN+rVV10": {"on_each_member's_sign": {"agree": 2, "disagree": 0}, "on_each_pair's_order": {"agree": 1, "disagree": 0}, "mean_difference": 0.2, "mean_absolute_difference_as_percent_of_the_mean_size": 33.3, "mean_absolute_difference_in_changes_between_members_as_percent_of_their_mean_size": 58.3}}}]}